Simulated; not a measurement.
{"reaction": "ZrF4 + (CH3)3CNH2 → Zr((CH3)3CNH)F3 + HF", "what": "Protolysis in the gas: the (CH3)3CNH of (CH3)3CNH2 takes the place of F on Zr, and that leaves with its H.", "about": "One reaction of two uncharged molecules in the gas. The first is a precursor for atomic layer or chemical vapour deposition, a fragment of one or the product of its earlier exchanges, and the other a co-reactant, etchant, by-product or radical that it may meet. Such reactions run where doses overlap, and are only analogues of those on a surface. The reaction was listed by rule, so the same pair may react faster in another way, and its molecules may never have been made. Each is taken as a monomer, though some, such as BH3 and many of Al's, dimerise. Formulas show which atoms are joined, and no multiple bonds.", "method": {"program": "PySCF 2.15.1, in Gaussian basis sets with density fitting. Elements beyond Kr have scalar-relativistic core potentials, and lighter ones no relativity.", "search": "The learned potential OrbMol-v2 searched each molecule's shapes, conformers and spins. It sought the path from random guesses with the bonds half made, and by drawing the free molecules together, and followed each saddle down on both sides. Isomers of one complex are taken to interconvert freely.", "structures": "The lowest few forms of each molecule and the lowest path's saddles were relaxed in ωB97X-D3(BJ), in def2-TZVP with def2-SVP on C and H. So were that path's intermediates, and the reactants' complex and the deepest one where the potential binds them by over 34 kJ/mol, in one whole spin. That functional also gave the harmonic vibrations (by finite differences), the dipoles, the Mayer bond orders and the Hirshfeld charges, whose free atoms are spherical, spin-restricted Hartree–Fock ones.", "energies": "Single points on those structures in def2-TZVPD, with no counterpoise correction. ωB97M-V is the main method, and each molecule has the spin that is lowest in it. Open shells are unrestricted, and so is a singlet saddle, pair's complex or molecule with a partly filled d shell, where ωB97X-D3(BJ) finds that lower. Those states were tested for stability only in that functional, from which the others start. The d⁰ molecules of Cr, Ru and Os were tested too, unless a doubt says otherwise, but are taken as open shells only where all four functionals prefer that by 8 kJ/mol or more, since exact exchange favours it. Other singlet molecules are restricted and untested. r²SCAN has no exact exchange, and usually puts barriers too low. Spin–orbit coupling is left out, but for the levels of free O, OH and halogen atoms, which are from separate first-order PBE0 runs in our DFT code.", "CCSD(T)": "On restricted Hartree–Fock orbitals with a frozen core, in def2-TZVPP, plus MP2's change on going to def2-QZVPP. It isn't extrapolated to a complete basis. Transition metals' outer s and p shells, and the d shells of Ga to Br and In to I, are correlated in these valence bases with no counterpoise correction, which overbinds their saddles and complexes (by up to 26 kJ/mol, or 39%, in a few tests in MP2).", "thermal_terms": "Ideal gases at 1 bar, of rigid rotors with unscaled harmonic vibrations, each in one conformer. The entropy of modes under about 100 cm⁻¹ is damped by Grimme's formula. All the methods share these terms.", "rates": "Transition-state theory from the free reactants over each saddle, with Eckart's tunnelling. That is in series with their meeting, as hard spheres 5 Å across, and with the products' parting, by detailed balance with such a meeting (or for a single product, with its falling apart at kT/h). They're forward rates, in the limit of high pressure, with any complex in a steady state. An error of 10 kJ/mol changes one eightfold at 300 °C. The shared entropies' error can be tenfold too, and isn't in the spread."}, "known_errors": ["Against measurements on small molecules, ωB97M-V missed three of our five marks. Its reaction enthalpies are off by 7 kJ/mol on average (8%) in 27 cases with no transition metal, which passed, and by 20 (24%) in 14 with one, which missed. Its 16 rates of abstraction are off threefold on average, which passed. Its 12 other rates are off twentyfold, and their changes between like cases by 106%, which missed. The worst are its only two of transition metals: Ti(NMe2)4 with NH3 is ten million times too slow, for no known reason, and Fe(CO)4 with H2, which changes spin, 20,000 times too fast. Its 20 activation energies are off by 7 kJ/mol (42%), which missed. In that order CCSD(T), which lacks that Ti case, is off by 6%, 16%, elevenfold, eightfold and 21%. Four more cases have no calculated rate. Nearly all the rates are of silanes and germanes, and none is of Mo, W, Ru, Rh or Ir, nor of an exchange between centres, a silylation, an addition to an oxo or a transfer of O.", "In 47 random cases with a rate, most of them small, a separate search from other random starts gave one over ten times higher in 1 (2%), by 300,000 times, and over ten times lower in 2.", "DFT refines only the potential's lowest saddle for a stage, unless that fails. "], "molecules": {"ZrF4": {"spin": "singlet", "reacting_bonds": ["Zr–F 1.90 Å, order 0.92"], "charges_e": ["Zr +1.06"], "dipole_D": 0.01, "symmetry_number": 12}, "(CH3)3CNH2": {"spin": "singlet", "reacting_bonds": ["H–N 1.02 Å, order 0.99"], "dipole_D": 1.29, "symmetry_number": 1}, "Zr((CH3)3CNH)F3": {"spin": "singlet", "reacting_bonds": ["Zr–N 2.01 Å, order 1.00"], "charges_e": ["Zr +0.89"], "dipole_D": 3.39, "symmetry_number": 1}, "HF": {"spin": "singlet", "reacting_bonds": ["H–F 0.93 Å, order 0.97"], "dipole_D": 1.9, "symmetry_number": 1}}, "reaction_enthalpy_at_298_K_kJ_mol": {"ωB97M-V": 97.7, "PW6B95-D3(BJ)": 93.8, "PBE0-D3(BJ)": 92.9, "r²SCAN-D4": 101.8, "CCSD(T)": 88.7, "range": "13.1 kJ/mol, 14% of their mean size", "signs": "agree"}, "of_which_zero_point_kJ_mol": -9.6, "reaction_entropy_at_298_K_J_mol_K": -14.8, "ωB97M-V_reaction_free_energy_at_1_bar_kJ_mol": {"100 °C": 104.0, "200 °C": 106.3, "300 °C": 108.6, "400 °C": 110.8}, "paths": [{"whole_spin": "singlet", "tries": 72, "path": "The lowest found. A lower one may exist.", "stages": [{"no_barrier": "On the potential the free products can fall together into the reactants' complex with no barrier. ωB97X-D3(BJ) single points at 19 places on that approach, from +2 to -223 kJ/mol over those molecules in their lowest spins, show none over 4 kJ/mol, though one between two of them wouldn't show, and that functional and basis tend to bind more than ωB97M-V does."}], "lowest_complexes_found": [{"what": "the reactants' complex", "enthalpy_over_the_free_reactants_at_298_K_kJ_mol": {"ωB97M-V": -105.4, "PW6B95-D3(BJ)": -102.2, "PBE0-D3(BJ)": -101.4, "r²SCAN-D4": -102.2, "range": "4.0 kJ/mol, 4% of their mean size", "signs": "agree"}, "entropy_at_298_K_J_mol_K": -155.4, "parting": ["Zr–F 1.93 Å, order 0.86", "H–N 1.02 Å, order 0.95"], "forming": ["Zr–N 2.44 Å, order 0.31", "H–F 2.54 Å, order 0.00"], "charge_on_the_first_reactants_atoms_e": -0.27}]}], "rates": {"no_saddle": "The methods enter only by the reaction's free energy, so their agreement says nothing of the rate's error.", "°C": [100, 200, 300, 400], "log10_rate_constant_cm3_per_molecule_and_s": {"ωB97M-V": [-23.8, -21.0, -19.1, -17.8], "PW6B95-D3(BJ)": [-23.3, -20.5, -18.7, -17.5], "PBE0-D3(BJ)": [-23.2, -20.4, -18.7, -17.4], "r²SCAN-D4": [-24.4, -21.4, -19.5, -18.1], "CCSD(T)": [-22.6, -20.0, -18.3, -17.1], "range": [1.8, 1.4, 1.2, 1.0]}, "ωB97M-V_log10_chance_per_collision": [-14.3, -11.5, -9.7, -8.4], "ωB97M-V_limited_at_300_°C_by": "the products' parting, so this is only a ceiling, and the need to line up can make the real rate far lower"}, "run_times": ["search over shapes, conformers and spins, with the learned potential OrbMol-v2, 4 runs (2 to 19 atoms): 12 to 42 s each on 4 vCPUs (AMD EPYC).", "ωB97X-D3(BJ) relaxations and vibrations, and single points in four functionals, in PySCF, 2 runs (5 to 19 atoms): 78 to 1,333 s each on 8 vCPUs (AMD EPYC).", "ωB97X-D3(BJ) relaxations and vibrations, and single points in four functionals, in PySCF, 2 runs (2 to 16 atoms): 10 to 340 s each on 4 vCPUs (AMD EPYC).", "search for a reaction's path, with the learned potential OrbMol-v2 (21 atoms): 436 s on 16 vCPUs (Intel Xeon).", "ωB97X-D3(BJ) single points along a path, in PySCF (21 atoms): 366 s on 16 vCPUs (AMD EPYC).", "ωB97X-D3(BJ) relaxation of a complex, its vibrations, and single points in four functionals, in PySCF (21 atoms): 869 s on 16 vCPUs (AMD EPYC).", "CCSD(T) in a triple-zeta basis, and MP2 in that and a quadruple-zeta one, in PySCF (5 atoms): 151 s on 8 vCPUs (AMD EPYC).", "CCSD(T) in a triple-zeta basis, and MP2 in that and a quadruple-zeta one, in PySCF (16 atoms): 439 s on 16 vCPUs (AMD EPYC).", "CCSD(T) in a triple-zeta basis, and MP2 in that and a quadruple-zeta one, in PySCF (19 atoms): 7,320 s on 32 vCPUs (AMD EPYC).", "CCSD(T) in a triple-zeta basis, and MP2 in that and a quadruple-zeta one, in PySCF (2 atoms): 4 s on 4 vCPUs (AMD EPYC)."]}